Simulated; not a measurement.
{"material": "amorphous Ge₃₂As₁₀Te₅₈", "family": "chalcogenide glasses", "design": {"Ge": 32, "As": 10, "Sb": 0, "Si": 0, "Ga": 0, "chalcogens": {"Te": 100}}, "nominal_atomic_percent": {"Ge": 32, "As": 10, "Te": 58.0}, "method": "One small cell of this glass, which a learned potential quenched from the melt. r²SCAN-D3 in the DFT code relaxed the atoms without spin, in a cell whose volume the potential had set, and HSE06 was run on the result. A gap lies between a cell's highest filled and lowest empty levels at Γ. The gap without tail states leaves about four orbitals per hundred atoms out of each band. The formation energy is from the elements' crystals, with no correction. The quench is many orders of magnitude faster than any real melt's, and the glass has no hydrogen or pores, so a deposited film may be denser or lighter. This composition may crystallise or unmix when it is really melted. In tests r²SCAN-D3 lowered the potential's resting cells by 20 to 75 meV/atom, so the potential's structures are approximate.", "check_against_measurements": "None of these values has been checked against measurements.", "atoms_in_the_cell": {"As": 8, "Ge": 26, "Te": 47}, "shows_crystalline_order": false, "formation_energy_ev_per_atom": 0.057, "r2scan_gap_ev": 0.53, "r2scan_gap_without_tail_states_ev": 0.924, "hse06_gap_ev": 0.805, "hse06_gap_without_tail_states_ev": 1.236, "relaxation": {"converged": true, "steps": 16, "energy_change_ev": -2.363, "largest_force_left_ev_per_angstrom": 0.059}, "structure_from_the_learned_potential": {"cubic_cell_side_angstrom": 13.903, "positions_angstrom": {"As": [[13.691, 8.382, 2.488], [4.321, 5.063, 10.062], [6.751, 6.075, 4.168], [9.204, 3.187, 1.323], [5.774, 1.681, 6.037], [2.733, 13.825, 5.042], [6.18, 1.554, 8.527], [13.232, 10.5, 11.269]], "Ge": [[7.23, 9.311, 9.461], [9.869, 1.607, 6.204], [7.523, 7.48, 6.128], [9.59, 2.388, 12.871], [7.383, 5.5, 11.499], [10.536, 5.1, 0.416], [5.452, 11.047, 0.035], [2.934, 6.97, 4.181], [5.417, 2.292, 13.198], [12.293, 8.411, 0.466], [3.313, 0.102, 2.634], [11.884, 0.095, 10.236], [2.115, 12.496, 13.284], [12.955, 13.254, 6.015], [4.819, 8.785, 12.952], [3.879, 2.868, 11.15], [4.787, 6.864, 0.727], [12.864, 6.149, 3.189], [2.17, 5.723, 12.488], [10.941, 8.562, 5.32], [13.82, 8.172, 6.075], [13.574, 1.675, 6.636], [6.536, 13.468, 3.03], [8.961, 12.506, 8.617], [10.271, 10.93, 7.032], [1.126, 9.064, 12.171]], "Te": [[6.473, 4.194, 8.782], [3.296, 8.712, 10.771], [4.643, 11.598, 2.548], [4.558, 13.082, 12.536], [11.341, 2.068, 2.358], [9.859, 8.889, 9.057], [4.583, 5.16, 5.32], [8.777, 13.179, 1.688], [10.375, 6.23, 3.934], [1.563, 3.129, 12.278], [5.619, 8.142, 2.912], [6.741, 13.179, 5.643], [0.027, 1.914, 9.172], [0.812, 12.627, 10.987], [7.511, 1.172, 11.939], [12.14, 10.925, 13.627], [10.108, 4.753, 11.655], [2.485, 5.792, 1.292], [13.604, 7.984, 8.722], [2.586, 5.032, 8.053], [10.548, 13.231, 4.971], [7.896, 2.971, 5.15], [2.429, 9.027, 5.836], [8.366, 9.743, 5.072], [5.283, 1.834, 2.311], [13.479, 6.921, 12.494], [1.749, 2.334, 5.167], [7.293, 8.284, 11.943], [9.586, 6.549, 7.523], [8.071, 11.009, 0.16], [6.475, 4.825, 0.114], [0.562, 5.62, 5.199], [12.863, 11.437, 7.844], [11.975, 10.148, 3.392], [6.521, 11.809, 9.277], [13.01, 4.237, 1.324], [1.275, 0.442, 1.016], [5.657, 7.969, 7.888], [10.118, 11.862, 10.846], [11.745, 3.4, 6.0], [3.681, 1.102, 9.212], [9.565, 1.235, 8.81], [0.729, 12.3, 4.29], [9.842, 7.564, 0.955], [11.807, 1.044, 12.753], [2.028, 10.088, 0.517], [0.055, 5.257, 9.194]]}}, "structure_relaxed_by_dft": {"cubic_cell_side_angstrom": 13.903, "positions_angstrom": {"As": [[13.58, 8.525, 2.729], [4.082, 5.129, 10.364], [6.844, 5.892, 4.262], [9.194, 3.261, 1.48], [5.729, 1.509, 6.232], [2.585, 13.334, 5.38], [6.045, 1.538, 8.747], [13.234, 10.771, 11.409]], "Ge": [[7.31, 9.394, 9.394], [9.886, 1.627, 6.182], [7.445, 7.388, 6.261], [9.347, 2.277, 13.085], [7.674, 5.634, 10.974], [10.612, 5.036, 0.352], [5.568, 11.127, 0.037], [3.223, 7.058, 3.853], [5.266, 2.033, 13.168], [12.517, 8.327, 0.441], [3.263, 13.623, 3.018], [11.999, 0.472, 10.008], [2.122, 12.584, 13.566], [12.862, 13.323, 6.048], [4.966, 8.897, 12.874], [3.7, 2.779, 11.239], [4.922, 6.866, 0.467], [12.811, 6.233, 3.222], [1.986, 5.6, 12.152], [10.818, 8.565, 5.36], [0.461, 8.35, 5.694], [13.571, 1.727, 6.48], [6.562, 13.257, 3.253], [9.107, 12.438, 8.747], [10.329, 11.056, 6.983], [1.241, 9.39, 12.148]], "Te": [[6.152, 4.203, 8.815], [3.408, 8.959, 10.775], [4.762, 11.356, 2.605], [4.52, 13.074, 12.538], [11.178, 1.708, 2.099], [9.946, 8.94, 9.191], [4.522, 4.946, 4.929], [8.648, 13.235, 1.671], [10.38, 6.131, 4.107], [1.283, 3.024, 12.321], [6.107, 7.892, 2.612], [6.639, 12.951, 5.873], [0.027, 2.068, 9.03], [0.766, 12.94, 11.355], [7.436, 1.097, 11.817], [12.187, 10.898, 13.827], [10.232, 4.359, 11.67], [2.467, 6.15, 0.891], [13.751, 8.298, 8.425], [2.608, 5.131, 8.181], [10.446, 13.175, 5.052], [7.785, 2.881, 5.305], [3.016, 9.012, 5.711], [8.299, 9.627, 5.227], [5.148, 1.492, 2.727], [13.605, 7.228, 12.104], [1.856, 1.987, 5.114], [7.374, 8.478, 11.875], [9.312, 6.414, 7.836], [8.151, 10.972, 0.149], [6.367, 4.887, 13.364], [0.853, 5.645, 4.925], [12.642, 12.192, 8.362], [11.568, 10.093, 3.226], [6.572, 11.928, 9.273], [13.112, 4.723, 1.105], [1.36, 0.423, 1.406], [5.575, 8.069, 7.951], [10.147, 11.587, 10.944], [11.741, 3.39, 5.688], [3.446, 1.196, 9.157], [9.526, 1.222, 8.783], [0.507, 11.893, 4.597], [10.026, 7.55, 0.416], [11.566, 0.883, 13.257], [2.072, 10.146, 0.647], [13.883, 5.524, 8.82]]}}, "run_times": ["a learned potential's quench at 0.5 K/ps in LAMMPS, 4 melts to a run, 4 runs (400 atoms): 4,160 to 6,607 s each on 4 vCPUs (AMD EPYC, Intel Xeon).", "a learned potential's quench of 6 small cells in LAMMPS (81 atoms): 274 s on 4 vCPUs (AMD EPYC).", "r²SCAN-D3 relaxation, 6 runs (79 to 81 atoms): 197 to 594 s each on 16 vCPUs (AMD EPYC, Intel Xeon).", "r²SCAN-D3 single point, 6 runs (79 to 81 atoms): 8 to 18 s each on 16 vCPUs (AMD EPYC, Intel Xeon).", "HSE06 single point, 6 runs (79 to 81 atoms): 29 to 59 s each on 16 vCPUs (AMD EPYC)."]}